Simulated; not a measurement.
{"formula": "LaHAt2", "space_group": "P6_3/mmc", "property": "relaxed structure and formation energy", "method": {"name": "r²SCAN+rVV10", "program": "our DFT code", "known_error": "On layered crystals in our tests, it missed measured formation enthalpies by 0.08 eV per atom and volumes by 1.9% on average."}, "notes": ["A learned potential took the relaxation's first steps, and DFT finished it. No distortion of lower symmetry was looked for, except any that an order of spins or orbitals brings, so the crystal may be unstable against one.", "The values with spin–orbit coupling rest on a further run, with no atom moved. All the others leave it out. In our tests on six compounds, our DFT code and VASP differed by 0.01 eV per atom on average in the coupling's effect on the formation energy.", "The hull is built from a list of measured and predicted phases of these elements, in the same method. Most of those were relaxed by a learned potential and then loosely by DFT, which in a few left the potential's cell as it was.", "The formation energy leaves out zero-point energy, which matters with so much hydrogen.", "Our list of phases has no other structure of this formula, so none was compared.", "Nearly all the compounds of At from which the hull is built are copies of like elements' compounds, so a missing competing phase is likelier than usual.", "Spin–orbit coupling, left out unless a result names it, is strong in At. In our r²SCAN tests it raised four astatides' formation energies by 0.2 eV per At atom, lowered KAtF₄'s by as much, and narrowed the astatides' gaps by up to 0.9 eV.", "Astatine has no stable isotope, so this crystal is radioactive.", "The gap in r²SCAN+rVV10 is typically 20 to 30% too narrow, by our tests.", "With spin–orbit coupling a gap in r²SCAN+rVV10 is usually too narrow, so it needn't be nearer the real one than the gap without."], "values": {"formation_energy_eV_per_atom": -1.323, "energy_above_hull_meV_per_atom": 0, "band_gap_eV": 3.02, "gap_is_direct": false, "least_direct_gap_eV": 3.03, "density_g_per_cm3": 7.37, "volume_Å3_per_atom": 31.55, "magnetic_order": "none", "formation_energy_with_spin_orbit_eV_per_atom": -1.225, "band_gap_with_spin_orbit_eV": 2.37, "least_direct_gap_with_spin_orbit_eV": 2.37, "dimensions_of_bonding": 2, "is_polar": false, "nearest_neighbours_Å": {"La–H": 2.46, "La–At": 3.35}, "neighbours": {"La": "3 H at 2.46 Å and 6 At at 3.35 Å [LaH₃At₆ tricapped trigonal prism]", "H": "3 La at 2.46 Å", "At": "3 La at 3.35 Å"}, "lowest_mixture_of_other_formulas": [{"formula": "LaAt3", "space_group": "Cmcm", "share_of_atoms": 0.5, "formation_energy_eV_per_atom": -1.492, "structure_is_by_analogy": true}, {"formula": "LaH2At", "space_group": "Pmmn", "share_of_atoms": 0.5, "formation_energy_eV_per_atom": -1.003, "structure_is_by_analogy": true}], "energy_above_that_mixture_meV_per_atom": -76}, "structure": {"cell": {"a": 4.262, "c": 16.044}, "sites": [["La", "2b", 0, 0, 0.25], ["H", "2c", "1/3", "2/3", 0.25], ["At", "4f", "1/3", "2/3", 0.6079]], "relaxed_in": "r²SCAN+rVV10", "before_relaxation": {"source": "a guess, made by putting other elements into another crystal's structure, with its cell estimated from like compounds, by learned potentials and a fit to DFT's volumes", "space_group": "P6_3/mmc", "cell": {"a": 4.348, "c": 16.259}, "sites": [["La", "2b", 0, 0, 0.25], ["H", "2c", "1/3", "2/3", 0.25], ["At", "4f", "1/3", "2/3", 0.6083]]}}, "notes_on_the_results": {"notes": ["Through its 3 H, La shares corners with 6 La (La–H–La 120°). That count leaves out At.", "The strongest bonds, judged by their lengths, form layers, and the shortest contact between those is At–At at 4.25 Å.", "The formation energy is relative to double hcp La, H₂ molecules and solid At₂ (a calculated form, as the solid has never been made).", "The relaxed crystal is itself among the listed phases, one built by analogy with a form of LaHBr₂.", "No moments survive from a start with parallel spins.", "The band gap is indirect, from a point near k = (0.05, 0, 0) to Γ. At their nearest, the two edges' k-points lie 0.08 Å⁻¹ apart. The least direct gap lies at Γ. Here k is in the reciprocal axes of the conventional cell."]}, "run_times": {"relaxation_and_ground_state": ["The learned potential PET-MAD, first guess at the structure, which DFT may not use (8 atoms): 9 s on 4 vCPUs (Intel Xeon).", "Our DFT code, r²SCAN+rVV10 single point, 2 runs (8 atoms): 23 s (50 k-points) and 42 s (54 k-points, spin-polarised) on 4 vCPUs (Intel Xeon).", "Our DFT code, r²SCAN+rVV10 relaxation (8 atoms, 54 k-points, 23 steps): 3.0 min on 4 vCPUs (AMD EPYC).", "Our DFT code, r²SCAN+rVV10 relaxation (8 atoms, 243 k-points, 4 steps): 26 s on 16 vCPUs (AMD EPYC).", "Our DFT code, r²SCAN+rVV10 single point with band energies, 3 runs (8 atoms, 54 k-points): from 14 s (bands at 13 k-points) to 16 s (bands at 46 k-points) on 4 vCPUs (AMD EPYC), summing to 44 s.", "Our DFT code, r²SCAN+rVV10+SOC single point with band energies, 2 runs (8 atoms, 50 k-points): 33 s (bands at 11 k-points) and 82 s (with a search for the band edges over many further k-points) on 16 vCPUs.", "Together these used 58 vCPU-minutes."]}}